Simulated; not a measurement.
{"reaction": "SiH2Cl2 + H → SiH2Cl + HCl", "what": "Abstraction in the gas: H takes Cl from Si.", "about": "One reaction of two uncharged molecules in the gas. The first is a precursor for atomic layer or chemical vapour deposition, a fragment of one or the product of its earlier exchanges, and the other a co-reactant, etchant, by-product or radical that it may meet. Such reactions run where doses overlap, and are only analogues of those on a surface. The reaction was listed by rule, so the same pair may react faster in another way, and its molecules may never have been made. Each is taken as a monomer, though some, such as BH3 and many of Al's, dimerise. Formulas show which atoms are joined, and no multiple bonds.", "method": {"program": "PySCF 2.15.1, in Gaussian basis sets with density fitting. Elements beyond Kr have scalar-relativistic core potentials, and lighter ones no relativity.", "search": "The learned potential OrbMol-v2 searched each molecule's shapes, conformers and spins. It sought the path from random guesses with the bonds half made, and by drawing the free molecules together, and followed each saddle down on both sides. Isomers of one complex are taken to interconvert freely.", "structures": "The lowest few forms of each molecule and the lowest path's saddles were relaxed in ωB97X-D3(BJ), in def2-TZVP with def2-SVP on C and H. So were that path's intermediates, and the reactants' complex and the deepest one where the potential binds them by over 34 kJ/mol, in one whole spin. That functional also gave the harmonic vibrations (by finite differences), the dipoles, the Mayer bond orders and the Hirshfeld charges, whose free atoms are spherical, spin-restricted Hartree–Fock ones.", "energies": "Single points on those structures in def2-TZVPD, with no counterpoise correction. ωB97M-V is the main method, and each molecule has the spin that is lowest in it. Open shells are unrestricted, and so is a singlet saddle, pair's complex or molecule with a partly filled d shell, where ωB97X-D3(BJ) finds that lower. Those states were tested for stability only in that functional, from which the others start. The d⁰ molecules of Cr, Ru and Os were tested too, unless a doubt says otherwise, but are taken as open shells only where all four functionals prefer that by 8 kJ/mol or more, since exact exchange favours it. Other singlet molecules are restricted and untested. r²SCAN has no exact exchange, and usually puts barriers too low. Spin–orbit coupling is left out, but for the levels of free O, OH and halogen atoms, which are from separate first-order PBE0 runs in our DFT code.", "CCSD(T)": "On restricted Hartree–Fock orbitals with a frozen core, in def2-TZVPP, plus MP2's change on going to def2-QZVPP. It isn't extrapolated to a complete basis. Transition metals' outer s and p shells, and the d shells of Ga to Br and In to I, are correlated in these valence bases with no counterpoise correction, which overbinds their saddles and complexes (by up to 26 kJ/mol, or 39%, in a few tests in MP2).", "thermal_terms": "Ideal gases at 1 bar, of rigid rotors with unscaled harmonic vibrations, each in one conformer. The entropy of modes under about 100 cm⁻¹ is damped by Grimme's formula. All the methods share these terms.", "rates": "Transition-state theory from the free reactants over each saddle, with Eckart's tunnelling. That is in series with their meeting, as hard spheres 5 Å across, and with the products' parting, by detailed balance with such a meeting (or for a single product, with its falling apart at kT/h). They're forward rates, in the limit of high pressure, with any complex in a steady state. An error of 10 kJ/mol changes one eightfold at 300 °C. The shared entropies' error can be tenfold too, and isn't in the spread."}, "known_errors": ["Against measurements on small molecules, ωB97M-V missed three of our five marks. Its reaction enthalpies are off by 7 kJ/mol on average (8%) in 27 cases with no transition metal, which passed, and by 20 (24%) in 14 with one, which missed. Its 16 rates of abstraction are off threefold on average, which passed. Its 12 other rates are off twentyfold, and their changes between like cases by 106%, which missed. The worst are its only two of transition metals: Ti(NMe2)4 with NH3 is ten million times too slow, for no known reason, and Fe(CO)4 with H2, which changes spin, 20,000 times too fast. Its 20 activation energies are off by 7 kJ/mol (42%), which missed. In that order CCSD(T), which lacks that Ti case, is off by 6%, 16%, elevenfold, eightfold and 21%. Four more cases have no calculated rate. Nearly all the rates are of silanes and germanes, and none is of Mo, W, Ru, Rh or Ir, nor of an exchange between centres, a silylation, an addition to an oxo or a transfer of O.", "DFT refines only the potential's lowest saddle for a stage, unless that fails. "], "molecules": {"SiH2Cl2": {"spin": "singlet", "reacting_bonds": ["Si–Cl 2.04 Å, order 1.18"], "charges_e": ["Si +0.35"], "dipole_D": 1.23, "symmetry_number": 2}, "H": {"spin": "doublet", "dipole_D": 0.0, "symmetry_number": 1}, "SiH2Cl": {"spin": "doublet", "dipole_D": 1.19, "symmetry_number": 1}, "HCl": {"spin": "singlet", "reacting_bonds": ["H–Cl 1.28 Å, order 0.99"], "dipole_D": 1.26, "symmetry_number": 1}}, "reaction_enthalpy_at_298_K_kJ_mol": {"ωB97M-V": 37.3, "PW6B95-D3(BJ)": 30.3, "PBE0-D3(BJ)": 30.3, "r²SCAN-D4": 24.8, "CCSD(T)": 30.2, "range": "12.5 kJ/mol, 41% of their mean size", "signs": "agree"}, "of_which_zero_point_kJ_mol": 7.3, "reaction_entropy_at_298_K_J_mol_K": 47.7, "ωB97M-V_reaction_free_energy_at_1_bar_kJ_mol": {"100 °C": 19.5, "200 °C": 15.0, "300 °C": 10.7, "400 °C": 6.6}, "doubts": ["Some of these results are doubtful; see the notes after them."], "notes_on_the_results": {"doubts": ["On the potential the doublet saddle's descent towards the reactants stops in a strained form, about 54 kJ/mol over them. The way between the two wasn't sought, so the barrier may be higher."]}, "run_times": ["search over shapes, conformers and spins, with the learned potential OrbMol-v2, 3 runs (2 to 5 atoms): 10 to 13 s each on 4 vCPUs (AMD EPYC, Intel Xeon).", "ωB97X-D3(BJ) relaxations and vibrations, and single points in four functionals, in PySCF, 4 runs (1 to 5 atoms): 3 to 66 s each on 4 vCPUs (AMD EPYC).", "search for a reaction's path, with the learned potential OrbMol-v2, 2 runs (6 atoms): 108 to 226 s each on 16 vCPUs (AMD EPYC).", "ωB97X-D3(BJ) saddle search and vibrations, and single points in four functionals, in PySCF (6 atoms): 492 s on 4 vCPUs (AMD EPYC).", "CCSD(T) in a triple-zeta basis, and MP2 in that and a quadruple-zeta one, in PySCF (6 atoms): 182 s on 8 vCPUs (AMD EPYC).", "CCSD(T) in a triple-zeta basis, and MP2 in that and a quadruple-zeta one, in PySCF, 4 runs (1 to 5 atoms): 2 to 63 s each on 4 vCPUs (AMD EPYC)."]}